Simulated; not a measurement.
{"material": "Fm-3m Co₂FeGa(111) on P-3m1 La₂O₂Se(0001)", "family": "metals on semiconductors and insulators", "design": {"substrate": "La2O2Se", "film": "Co2FeGa", "fit": 1}, "method": "One abrupt interface between two stoichiometric slabs in vacuum, at 0 K, with the film strained to the substrate. Indices are on the axes of each space group's standard setting. Each crystal was relaxed beforehand in r²SCAN+rVV10 in VASP. The learned potential PET-MAD ranked its faces and endings, and with D3 chose the arrangement, and but for magnetic metals and some other magnets set the film's thinning and inner displacements and each slab's far face, which DFT holds as they are. r²SCAN+rVV10 in our DFT code (PAW, 480 eV, dipole correction) relaxed up to 6 Å on each side of the interface, and the same atoms of each slab alone, for up to three pairs of endings. The values are those of the pair with the highest work of separation less the cost of its two cuts, which is the potential's less what the bare slabs gain in DFT. Band edges are those of the unstrained bulk crystals in HSE06, plus any spin–orbit shift from r²SCAN in VASP, lined up by the atoms' potentials in each slab's middle, and followed to the interface along any field there.", "check_against_measurements": {"summary": "The barriers were compared with published measurements on 249 pairs, whatever face was measured and with a pair's two barriers related by its measured gap, and were 0.45 eV off for electrons and 0.53 for holes (root mean square), with the largest misses on wide gaps. Their differences between two substrates under one metal beat predicting none, though for electrons only narrowly without the gaps of over 5 eV, but those between two metals on one substrate didn't: they were 0.44 eV off against 0.38, though 70% of those measured at 0.2 eV or more had the right sign. The works were compared with those of 62 pairs, mostly from liquid drops on ceramics or glass and then raised by 28% (the median by which the solid metals' calculated surface energies exceed their liquids' measured surface tensions), and were 0.76 J/m² too high on average, most of all on nitrides, SiC and diamond, and their differences were worse than predicting none (1.04 against 0.54 J/m²). The dipole is unchecked. Where two metals' barriers were calculated to differ by 0.65 eV or more, the measured difference was typically a third of that, so a ranking of metals is the calculation's, and may not hold in real contacts. The 25 electron barriers that were calculated at 0.6 eV or less, with 1.5 eV or more for holes, were 0.5 eV too low on average. About a fifth of the library was added after this comparison: most of its magnets, ordered alloys and semimetals, every crystal of over 24 atoms, and those with Pr, Nd or a noble gas. Eleven electron barriers with those metals, seven of them Cr's, were then 0.77 eV off, or 0.43 without Cr on BN, which was 2.2 eV too low. Three more were stopped unfinished.", "properties": {"electron barrier": {"bar": "missed, with an error in a change of substrate of 0.63 eV, against a bar of 0.40 and 1.31 for predicting no change", "least_change_taken_as_resolved": "0.65 eV"}, "hole barrier": {"bar": "missed, with an error in a change of substrate of 0.80 eV, against a bar of 0.40 and 1.71 for predicting no change", "least_change_taken_as_resolved": "0.8 eV"}}, "failed": {"a barrier's change between two metals on one substrate": "an error of 0.44 eV, against a bar of 0.40 and 0.38 for predicting no change", "work of separation": "an error in a change of 1.04 J/m², against a bar of 0.45 and 0.54 for predicting no change"}}, "known_limit": "Against measurements of liquid metals on crystals with a gap, this method's works of separation did worse than predicting no change. They are those of ideal, clean faces, and can be many times the measured ones, above all on diamond, SiC and nitrides.", "warnings": ["r²SCAN often makes a magnetic metal's moments too large, as it may Co₂FeGa's.", "Nothing tests how far the two crystals would react in time, or whether this interface could be grown. Other faces, endings or oxygen contents can give very different values."], "substrate": {"formula": "La2O2Se", "space_group": "P-3m1", "lattice_lengths_A": [4.074, 4.074, 7.153], "face": "(0001)", "cells_in_the_ending": 1, "outer_planes_before_relaxing": "O, La at 0.6 Å, Se at 2.7 Å", "on_the_relaxed_bare_face": "each element's outermost atom lies at a depth of 0.0 Å for O, 0.6 Å for La and 2.6 Å for Se", "hse06_gap_eV": 3.26, "r2scan_rvv10_gap_without_spin_orbit_coupling_eV": 2.71, "spin_orbit_coupling_included": true, "bare_ionisation_energy_eV": 4.82, "bare_electron_affinity_eV": 1.56}, "film": {"formula": "Co2FeGa", "space_group": "Fm-3m", "lattice_lengths_A": [5.653, 5.653, 5.653], "face": "(111)", "cells_in_the_ending": 1, "outer_planes_before_relaxing": "Co, Fe at 0.8 Å, Co at 1.6 Å, Ga at 2.4 Å", "on_the_relaxed_bare_face": "each element's outermost atom lies at a depth of 0.0 Å for Co, 0.8 Å for Fe and 2.4 Å for Ga", "note": "The lattice lengths are the unstrained crystal's, and the bare levels the strained film's.", "bare_work_function_eV": 4.2}, "fit": "1 cell of Co₂FeGa(111) on 1 of La₂O₂Se(0001), with [01-1] along [11-20], in 14.4 Å² and 31 atoms; the film is strained by +1.9% and +1.9% in the plane and −2.1% along its normal", "values": {"electron_barrier_eV": 0.97, "hole_barrier_eV": 2.29, "work_of_separation_J_per_m2": 1.6, "shortest_distance_across_A": 2.09, "interface_dipole_eV": 1.68}, "standard_errors": {}, "definitions": {"electron_barrier_eV": "The substrate's conduction edge less the Fermi level.", "hole_barrier_eV": "The Fermi level less the substrate's valence edge.", "work_of_separation_J_per_m2": "The energy to part the interface into two relaxed slabs, with the film still strained.", "shortest_distance_across_A": "The shortest distance between an atom of the substrate and one of the film.", "interface_dipole_eV": "How far joining raises the film's levels against the substrate's, from where a common vacuum level puts them."}, "search": ["the learned potential PET-MAD, with D3's dispersion, relaxed 32 placings of 2 pairs of endings, and has a work of separation of 2.49 J/m² for this one", "La₂O₂Se ends, before relaxing and in one cell of its face, in O, La at 0.6 Å, Se at 2.7 Å", "Co₂FeGa ends, before relaxing and in one cell of its face, in Co, Fe at 0.8 Å, Co at 1.6 Å, Ga at 2.4 Å", "the potential has no spin, and was given Ni in place of Co and Cr in place of Fe", "in the search, magnetic Co₂FeGa kept its bulk's structure throughout"], "other_endings": ["in the same DFT with Co₂FeGa ending in Ga, Co at 0.8 Å, Fe at 1.6 Å, Co at 2.4 Å, which ranks 0.13 J/m² behind: electron barrier 1.27 eV, hole barrier 1.99 eV, dipole +2.03 eV and work of separation 1.57 J/m², with a bare work function of 4.86 eV for Co₂FeGa and Ga–O nearest across (its joined cell's furthest atom, of Fe, moved 0.17 Å)"], "bonding": "shortest distance across 2.09 Å (Fe–O, the film's atom first); contacts within 1.17 times their covalent radii and 0.7 Å of both atoms' shortest: Fe–O 7.0 per nm² at 2.09 Å, Co–O 7.0 per nm² at 2.16 Å, Co–La 7.0 per nm² at 3.42 Å", "magnetism": ["bulk Co₂FeGa is ferromagnetic, with 1.2 µB on Co and 2.9 µB on Fe and 5.1 µB for each formula unit, which came lowest from 10 collinear starts in VASP's r²SCAN before it was relaxed, by 144 meV for each magnetic atom; longer and non-collinear orders weren't tried, and the real crystal's may differ", "in our DFT code's spheres, which differ from VASP's, its magnetic atoms nearest the interface have 2.9 µB on Fe and 1.6 µB on Co, against 3.0 µB on Fe and 1.9 µB on Co at the bare face; inside the slab they have 3.0 µB on Fe and 1.3 µB on Co", "with spins started as in the bulk, the joined cell has 21.9 µB, and its parts 22.1"], "moments_of_the_structures_atoms_bohr_magnetons": [-0.0, 0.0, -0.0, 0.0, -0.0, -0.0, 0.0, -0.0, -0.0, 0.0, -0.0, -0.0, 0.0, -0.02, 0.07, -0.09, 1.47, 2.94, 1.4, -0.06, 1.38, 2.96, 1.34, -0.06, 1.38, 3.01, 1.46, -0.05, 1.67, 2.93, 1.65], "structure": {"cell_A": [[4.074, 0.0, 0.0], [-2.037, 3.528, 0.0], [0.0, 0.0, 46.08]], "symbols": "O La Se La O O La Se La O O La Se La O Ga Co Fe Co Ga Co Fe Co Ga Co Fe Co Ga Co Fe Co", "substrate_atoms": 15, "positions_from_the_learned_potential_A": [[-0.0, 2.35, 6.65], [2.03, 1.18, 7.2], [-0.0, 0.0, 9.28], [-0.0, 2.35, 11.35], [2.04, 1.18, 11.98], [-0.0, 2.35, 13.75], [2.04, 1.18, 14.38], [0.0, 0.0, 16.44], [-0.0, 2.35, 18.51], [2.04, 1.18, 19.14], [-0.0, 2.35, 20.91], [2.03, 1.18, 21.51], [0.0, 0.01, 23.59], [0.04, 2.38, 25.6], [1.9, 1.1, 26.41], [0.48, 0.28, 39.43], [0.48, 2.63, 38.63], [2.51, 1.45, 37.83], [0.48, 0.28, 37.03], [0.48, 2.63, 36.23], [2.51, 1.45, 35.43], [0.48, 0.28, 34.63], [0.48, 2.63, 33.83], [2.51, 1.45, 33.04], [0.48, 0.28, 32.24], [0.48, 2.63, 31.44], [2.51, 1.45, 30.64], [0.48, 0.28, 29.84], [0.48, 2.63, 29.04], [2.51, 1.45, 28.24], [0.48, 0.28, 27.44]], "relaxed_positions_A": [[-0.0, 2.35, 6.65], [2.03, 1.18, 7.2], [-0.0, 0.0, 9.28], [0.0, 2.35, 11.35], [2.04, 1.18, 11.98], [0.0, 2.35, 13.75], [2.04, 1.18, 14.38], [0.0, 0.0, 16.44], [0.0, 2.35, 18.51], [2.04, 1.18, 19.14], [0.0, 2.35, 20.91], [2.04, 1.18, 21.54], [0.01, 0.01, 23.6], [0.05, 2.38, 25.65], [1.94, 1.12, 26.37], [0.4, 0.23, 39.62], [0.4, 2.58, 38.83], [2.43, 1.4, 38.03], [0.4, 0.23, 37.23], [0.4, 2.58, 36.43], [2.43, 1.4, 35.63], [0.4, 0.23, 34.83], [0.4, 2.58, 34.03], [2.43, 1.4, 33.23], [0.4, 0.23, 32.41], [0.4, 2.58, 31.6], [2.44, 1.4, 30.78], [0.4, 0.23, 30.02], [0.42, 2.59, 29.04], [2.42, 1.4, 28.38], [0.44, 0.25, 27.65]], "largest_force_eV_per_A": 0.078}, "run_times": ["structure search with the learned potential PET-MAD and D3 (31 atoms): 90 s on 16 vCPUs (AMD EPYC).", "r²SCAN+rVV10 potentials and edges of a bulk crystal in our DFT code (5 atoms): 5 s on 16 vCPUs (AMD EPYC).", "HSE06 band edges of a bulk crystal in our DFT code (5 atoms): 7 s on 16 vCPUs (AMD EPYC).", "r²SCAN+rVV10 relaxation of a slab in our DFT code, 5 runs (15 to 31 atoms): 77 to 834 s each on 16 vCPUs (Intel Xeon).", "r²SCAN+rVV10 single point of a slab in our DFT code, 5 runs (15 to 31 atoms): 41 to 458 s each on 16 vCPUs (Intel Xeon)."]}